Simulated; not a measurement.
{"material": "Pm-3m TiRe(100) on Fm-3m CoO(100)", "family": "metals on semiconductors and insulators", "design": {"substrate": "CoO", "film": "TiRe", "fit": 1}, "method": "One abrupt interface between two stoichiometric slabs in vacuum, at 0 K, with the film strained to the substrate. Indices are on the axes of each space group's standard setting. Each crystal was relaxed beforehand in r²SCAN+rVV10 in VASP. The learned potential PET-MAD ranked its faces and endings, and with D3 chose the arrangement, and but for magnetic metals and some other magnets set the film's thinning and inner displacements and each slab's far face, which DFT holds as they are. r²SCAN+rVV10 in our DFT code (PAW, 480 eV, dipole correction) relaxed up to 6 Å on each side of the interface, and the same atoms of each slab alone, for up to three pairs of endings. The values are those of the pair with the highest work of separation less the cost of its two cuts, which is the potential's less what the bare slabs gain in DFT. Band edges are those of the unstrained bulk crystals in HSE06, plus any spin–orbit shift from r²SCAN in VASP, lined up by the atoms' potentials in each slab's middle, and followed to the interface along any field there.", "check_against_measurements": {"summary": "The barriers were compared with published measurements on 249 pairs, whatever face was measured and with a pair's two barriers related by its measured gap, and were 0.45 eV off for electrons and 0.53 for holes (root mean square), with the largest misses on wide gaps. Their differences between two substrates under one metal beat predicting none, though for electrons only narrowly without the gaps of over 5 eV, but those between two metals on one substrate didn't: they were 0.44 eV off against 0.38, though 70% of those measured at 0.2 eV or more had the right sign. The works were compared with those of 62 pairs, mostly from liquid drops on ceramics or glass and then raised by 28% (the median by which the solid metals' calculated surface energies exceed their liquids' measured surface tensions), and were 0.76 J/m² too high on average, most of all on nitrides, SiC and diamond, and their differences were worse than predicting none (1.04 against 0.54 J/m²). The dipole is unchecked. Where two metals' barriers were calculated to differ by 0.65 eV or more, the measured difference was typically a third of that, so a ranking of metals is the calculation's, and may not hold in real contacts. The 25 electron barriers that were calculated at 0.6 eV or less, with 1.5 eV or more for holes, were 0.5 eV too low on average. About a fifth of the library was added after this comparison: most of its magnets, ordered alloys and semimetals, every crystal of over 24 atoms, and those with Pr, Nd or a noble gas. Eleven electron barriers with those metals, seven of them Cr's, were then 0.77 eV off, or 0.43 without Cr on BN, which was 2.2 eV too low. Three more were stopped unfinished.", "properties": {"electron barrier": {"bar": "missed, with an error in a change of substrate of 0.63 eV, against a bar of 0.40 and 1.31 for predicting no change", "least_change_taken_as_resolved": "0.65 eV"}, "hole barrier": {"bar": "missed, with an error in a change of substrate of 0.80 eV, against a bar of 0.40 and 1.71 for predicting no change", "least_change_taken_as_resolved": "0.8 eV"}}, "failed": {"a barrier's change between two metals on one substrate": "an error of 0.44 eV, against a bar of 0.40 and 0.38 for predicting no change", "work of separation": "an error in a change of 1.04 J/m², against a bar of 0.45 and 0.54 for predicting no change"}}, "known_limit": "Against measurements of liquid metals on crystals with a gap, this method's works of separation did worse than predicting no change. They are those of ideal, clean faces, and can be many times the measured ones, above all on diamond, SiC and nitrides. Our DFT code often warns that a k-mesh, which is shifted off Γ, lacks the crystal's symmetry. For 107 bulk crystals with that warning, the HSE06 gaps were within 0.1 eV of VASP's. Its effect on the slabs is untested.", "warnings": ["HSE06 can miss a magnet's gap by over 1 eV. It makes those of iron(III)'s and chromium(III)'s oxides too wide, and those of manganese(II)'s compounds too narrow.", "Nothing tests how far the two crystals would react in time, or whether this interface could be grown. Other faces, endings or oxygen contents can give very different values."], "caution": "Some of these results are doubtful; see the notes after them.", "substrate": {"formula": "CoO", "space_group": "Fm-3m", "lattice_lengths_A": [4.215, 4.215, 4.215], "face": "(100)", "cells_in_the_ending": 1, "outer_planes_before_relaxing": "Co₂O₂, Co₂O₂ at 2.1 Å", "on_the_relaxed_bare_face": "each element's outermost atom lies at a depth of 0.0 Å for O and 0.0 Å for Co", "space_group_note": "The group is that without the spins. The cell was relaxed in a magnetic order of lower symmetry.", "hse06_gap_eV": 3.61, "r2scan_rvv10_gap_without_spin_orbit_coupling_eV": 0.82, "spin_orbit_coupling_included": false, "bare_ionisation_energy_eV": 5.26, "bare_electron_affinity_eV": 1.65}, "film": {"formula": "TiRe", "space_group": "Pm-3m", "lattice_lengths_A": [3.097, 3.097, 3.097], "face": "(100)", "cells_in_the_ending": 1, "outer_planes_before_relaxing": "Ti, Re at 1.5 Å", "on_the_relaxed_bare_face": "each element's outermost atom lies at a depth of 0.0 Å for Ti and 1.5 Å for Re", "note": "The lattice lengths are the unstrained crystal's, and the bare levels the strained film's.", "bare_work_function_eV": 3.89}, "fit": "2 cells of TiRe(100) on 1 of CoO(100), with [010] along [011], in 17.8 Å² and 60 atoms; the film is strained by −3.7% and −3.8% in the plane and +3.8% along its normal", "values": {"electron_barrier_eV": 2.07, "hole_barrier_eV": 1.54, "work_of_separation_J_per_m2": 4.91, "shortest_distance_across_A": 1.92, "interface_dipole_eV": 0.17}, "standard_errors": {}, "definitions": {"electron_barrier_eV": "The substrate's conduction edge less the Fermi level.", "hole_barrier_eV": "The Fermi level less the substrate's valence edge.", "work_of_separation_J_per_m2": "The energy to part the interface into two relaxed slabs, with the film still strained.", "shortest_distance_across_A": "The shortest distance between an atom of the substrate and one of the film.", "interface_dipole_eV": "How far joining raises the film's levels against the substrate's, from where a common vacuum level puts them."}, "search": ["the learned potential PET-MAD, with D3's dispersion, relaxed 32 placings of 2 pairs of endings, and has a work of separation of 2.54 J/m² for this one", "CoO ends, before relaxing and in one cell of its face, in Co₂O₂, Co₂O₂ at 2.1 Å", "TiRe ends, before relaxing and in one cell of its face, in Ti, Re at 1.5 Å", "the potential has no spin, and was given Mg in place of Co"], "other_endings": ["in the same DFT with TiRe ending in Re, Ti at 1.5 Å, which ranks 0.33 J/m² behind: electron barrier 2.01 eV, hole barrier 1.61 eV, dipole +0.94 eV and work of separation 4.38 J/m², with a bare work function of 4.60 eV for TiRe and Re–O nearest across (its joined cell's furthest atom, of Co, moved 0.34 Å)"], "bonding": "shortest distance across 1.92 Å (Ti–O, the film's atom first); contacts within 1.17 times their covalent radii and 0.7 Å of both atoms' shortest: Ti–O 11.3 per nm² at 1.92 Å", "magnetism": ["bulk CoO is antiferromagnetic, with 2.6 µB on Co, which came lowest from 3 collinear starts in VASP's r²SCAN before it was relaxed; longer and non-collinear orders weren't tried, and the real crystal's may differ", "in our DFT code's spheres, which differ from VASP's, its magnetic atoms nearest the interface have 2.0 µB on Co, against 2.5 µB on Co at the bare face; inside the slab they have 2.5 µB on Co", "CoO's cells are counted as magnetic ones, and its slab's moments needn't cancel", "with spins started as in the bulk, the joined cell has 0.0 µB, and its parts 0.0"], "moments_of_the_structures_atoms_bohr_magnetons": [2.48, 0.04, -2.48, -0.04, 2.5, -0.02, -2.5, 0.02, 2.48, 0.0, -2.48, -0.0, 2.49, -0.0, -2.49, 0.0, 2.5, 0.0, -2.5, -0.0, 2.5, -0.0, -2.5, 0.0, 2.5, -0.0, -2.5, 0.0, 2.5, -0.0, -2.5, 0.0, 2.5, -0.0, -2.5, 0.0, 2.5, -0.02, -2.5, 0.02, 2.04, -0.03, -2.04, 0.03, -0.0, 0.0, 0.0, 0.0, -0.0, 0.0, -0.02, 0.01, -0.0, -0.0, -0.0, -0.0, 0.0, -0.0, 0.02, -0.01], "structure": {"cell_A": [[2.982, 0.0, 0.0], [0.0, 5.957, 0.0], [0.0, 0.0, 48.0]], "symbols": "Co O Co O Co O Co O Co O Co O Co O Co O Co O Co O Co O Co O Co O Co O Co O Co O Co O Co O Co O Co O Co O Co O Re Ti Re Ti Re Ti Re Ti Re Ti Re Ti Re Ti Re Ti", "substrate_atoms": 44, "positions_from_the_learned_potential_A": [[2.98, 2.95, 7.0], [1.49, 4.44, 6.98], [2.98, 5.93, 7.0], [1.49, 1.46, 6.98], [1.49, 4.44, 9.08], [2.98, 5.93, 9.1], [1.49, 1.46, 9.08], [2.98, 2.95, 9.1], [2.98, 5.93, 11.17], [1.49, 1.46, 11.19], [2.98, 2.95, 11.17], [1.49, 4.44, 11.18], [1.49, 1.46, 13.26], [2.98, 2.95, 13.26], [1.49, 4.44, 13.26], [2.98, 5.93, 13.26], [2.98, 2.96, 15.37], [1.49, 4.45, 15.37], [2.98, 5.93, 15.37], [1.49, 1.47, 15.37], [1.49, 4.45, 17.48], [2.98, 5.94, 17.48], [1.49, 1.47, 17.48], [2.98, 2.96, 17.48], [2.98, 5.94, 19.58], [1.49, 1.47, 19.58], [2.98, 2.96, 19.58], [1.49, 4.45, 19.58], [1.49, 1.48, 21.69], [2.98, 2.97, 21.69], [1.49, 4.46, 21.69], [2.98, 5.95, 21.69], [0.0, 2.97, 23.77], [1.49, 4.46, 23.78], [0.0, 5.95, 23.77], [1.49, 1.48, 23.78], [1.49, 4.46, 25.85], [0.0, 5.95, 25.87], [1.49, 1.48, 25.85], [0.0, 2.97, 25.87], [0.01, 5.95, 27.98], [1.5, 1.48, 27.92], [0.01, 2.97, 27.98], [1.5, 4.46, 27.92], [0.01, 2.95, 41.02], [1.5, 4.45, 39.49], [0.01, 2.96, 37.9], [1.5, 4.44, 36.29], [0.01, 2.96, 34.7], [1.5, 4.45, 33.12], [0.01, 2.96, 31.45], [1.5, 4.46, 30.03], [0.01, 5.93, 41.02], [1.5, 1.47, 39.49], [0.01, 5.93, 37.9], [1.5, 1.47, 36.29], [0.01, 5.93, 34.7], [1.5, 1.47, 33.12], [0.01, 5.94, 31.46], [1.5, 1.47, 30.03]], "relaxed_positions_A": [[2.98, 2.95, 7.0], [1.49, 4.44, 6.98], [2.98, 5.93, 7.0], [1.49, 1.46, 6.98], [1.49, 4.44, 9.08], [2.98, 5.93, 9.1], [1.49, 1.46, 9.08], [2.98, 2.95, 9.1], [2.98, 5.93, 11.17], [1.49, 1.46, 11.19], [2.98, 2.95, 11.17], [1.49, 4.44, 11.18], [1.49, 1.46, 13.26], [2.98, 2.95, 13.26], [1.49, 4.44, 13.26], [2.98, 5.93, 13.26], [2.98, 2.96, 15.37], [1.49, 4.45, 15.37], [2.98, 5.93, 15.37], [1.49, 1.47, 15.37], [1.49, 4.45, 17.48], [2.98, 5.94, 17.48], [1.49, 1.47, 17.48], [2.98, 2.96, 17.48], [2.98, 5.94, 19.58], [1.49, 1.47, 19.58], [2.98, 2.96, 19.58], [1.49, 4.45, 19.58], [1.49, 1.48, 21.69], [2.98, 2.97, 21.69], [1.49, 4.46, 21.69], [2.98, 5.95, 21.69], [0.0, 2.97, 23.81], [1.49, 4.46, 23.79], [0.0, 5.95, 23.81], [1.49, 1.48, 23.79], [1.49, 4.45, 25.89], [0.0, 5.94, 25.93], [1.49, 1.47, 25.89], [0.0, 2.96, 25.93], [0.01, 5.95, 28.18], [1.5, 1.48, 27.95], [0.01, 2.97, 28.18], [1.5, 4.46, 27.95], [0.01, 2.96, 40.98], [1.5, 4.45, 39.45], [0.01, 2.96, 37.86], [1.5, 4.45, 36.25], [0.01, 2.96, 34.67], [1.5, 4.45, 33.04], [0.01, 2.97, 31.43], [1.5, 4.46, 29.87], [0.01, 5.94, 40.98], [1.5, 1.48, 39.45], [0.01, 5.94, 37.86], [1.5, 1.47, 36.25], [0.01, 5.94, 34.67], [1.5, 1.48, 33.04], [0.01, 5.95, 31.43], [1.5, 1.48, 29.87]], "largest_force_eV_per_A": 0.051}, "notes_on_the_results": {"warnings": ["CoO's d shells can be filled in several ways of nearly equal energy, and no lower one was sought, in the bulk or in a slab. Its gap and the work are less sure for that."]}, "run_times": ["structure search with the learned potential PET-MAD and D3 (60 atoms): 111 s on 16 vCPUs (AMD EPYC).", "r²SCAN+rVV10 potentials and edges of a bulk crystal in our DFT code (4 atoms): 25 s on 16 vCPUs (AMD EPYC).", "HSE06 band edges of a bulk crystal in our DFT code (4 atoms): 16 s on 16 vCPUs (Intel Xeon).", "r²SCAN+rVV10 relaxation of a slab in our DFT code, 5 runs (16 to 60 atoms): 50 to 1,784 s each on 16 vCPUs (Intel Xeon).", "r²SCAN+rVV10 single point of a slab in our DFT code, 2 runs (60 atoms): 188 to 255 s each on 60 vCPUs (AMD EPYC, Intel Xeon).", "r²SCAN+rVV10 single point of a slab in our DFT code, 3 runs (16 to 44 atoms): 16 to 229 s each on 16 vCPUs (Intel Xeon)."]}